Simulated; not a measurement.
{"material": "amorphous Ge₃₆As₁₄Se₅₀", "family": "chalcogenide glasses", "design": {"Ge": 36, "As": 14, "Sb": 0, "Si": 0, "Ga": 0, "chalcogens": {"Se": 100}}, "nominal_atomic_percent": {"Ge": 36, "As": 14, "Se": 50.0}, "method": "One small cell of this glass, which a learned potential quenched from the melt. r²SCAN-D3 in the DFT code relaxed the atoms without spin, in a cell whose volume the potential had set, and HSE06 was run on the result. A gap lies between a cell's highest filled and lowest empty levels at Γ. The gap without tail states leaves about four orbitals per hundred atoms out of each band. The formation energy is from the elements' crystals, with no correction. The quench is many orders of magnitude faster than any real melt's, and the glass has no hydrogen or pores, so a deposited film may be denser or lighter. This composition may crystallise or unmix when it is really melted. In tests r²SCAN-D3 lowered the potential's resting cells by 20 to 75 meV/atom, so the potential's structures are approximate.", "check_against_measurements": "None of these values has been checked against measurements.", "atoms_in_the_cell": {"As": 12, "Ge": 29, "Se": 40}, "shows_crystalline_order": false, "formation_energy_ev_per_atom": -0.112, "r2scan_gap_ev": 0.856, "r2scan_gap_without_tail_states_ev": 1.49, "hse06_gap_ev": 1.215, "hse06_gap_without_tail_states_ev": 1.909, "relaxation": {"converged": true, "steps": 32, "energy_change_ev": -2.329, "largest_force_left_ev_per_angstrom": 0.052}, "structure_from_the_learned_potential": {"cubic_cell_side_angstrom": 13.171, "positions_angstrom": {"As": [[11.624, 8.78, 12.92], [4.011, 7.12, 12.02], [12.249, 7.95, 2.035], [6.143, 0.596, 12.155], [11.428, 9.693, 3.574], [8.372, 9.931, 1.076], [10.467, 6.202, 1.792], [2.205, 8.971, 1.496], [11.047, 1.745, 5.087], [10.57, 10.933, 0.437], [7.188, 11.434, 12.351], [2.235, 8.884, 12.173]], "Ge": [[2.298, 12.039, 9.713], [5.518, 4.041, 9.763], [5.444, 7.793, 9.932], [1.326, 6.029, 3.892], [7.888, 2.147, 2.792], [0.207, 2.047, 8.344], [12.972, 8.922, 5.39], [9.943, 8.145, 4.78], [9.486, 11.518, 11.446], [0.354, 10.074, 7.512], [2.047, 6.617, 8.187], [8.487, 6.101, 7.653], [10.398, 4.147, 10.202], [5.887, 12.213, 3.55], [8.353, 1.636, 12.228], [1.594, 5.091, 6.264], [11.219, 0.505, 8.256], [4.998, 5.006, 7.456], [2.957, 5.371, 0.423], [6.71, 9.202, 4.349], [4.532, 8.287, 2.335], [2.499, 11.333, 2.05], [4.505, 3.055, 2.507], [0.198, 5.05, 11.065], [0.936, 2.671, 0.636], [11.969, 11.406, 8.865], [0.463, 0.308, 2.956], [5.56, 0.514, 9.789], [5.9, 10.23, 10.559]], "Se": [[0.966, 12.656, 0.762], [9.522, 3.821, 8.051], [9.855, 0.568, 10.612], [3.668, 5.735, 2.744], [7.15, 6.063, 9.964], [8.677, 6.815, 3.284], [1.771, 11.963, 4.237], [0.159, 12.0, 10.753], [3.433, 3.584, 6.283], [0.639, 8.314, 9.093], [11.532, 6.242, 10.165], [4.309, 7.472, 7.735], [6.853, 5.183, 6.023], [3.439, 3.03, 0.081], [6.158, 11.668, 8.68], [2.444, 11.232, 7.491], [4.681, 12.136, 1.523], [9.02, 0.777, 1.169], [5.762, 7.937, 0.249], [8.383, 9.138, 6.245], [12.766, 4.006, 7.03], [1.976, 8.255, 4.705], [3.224, 1.071, 9.71], [10.101, 10.095, 9.669], [6.33, 1.206, 4.41], [1.078, 2.597, 3.116], [3.611, 10.866, 11.485], [2.338, 5.103, 10.031], [9.632, 0.385, 6.505], [5.043, 10.808, 5.22], [8.843, 3.942, 12.037], [8.096, 11.187, 3.176], [12.449, 2.816, 10.726], [11.313, 0.034, 3.398], [6.756, 2.218, 8.679], [9.527, 3.338, 4.075], [6.67, 3.783, 1.599], [0.497, 5.395, 0.307], [9.693, 7.318, 12.951], [11.684, 6.921, 5.889]]}}, "structure_relaxed_by_dft": {"cubic_cell_side_angstrom": 13.171, "positions_angstrom": {"As": [[11.452, 8.882, 12.476], [4.091, 7.039, 12.326], [12.11, 7.961, 1.582], [6.282, 0.487, 12.298], [10.864, 9.613, 2.847], [8.876, 9.919, 1.344], [10.338, 6.201, 1.17], [2.606, 8.965, 2.021], [11.214, 1.459, 5.158], [10.702, 11.117, 0.106], [7.027, 11.305, 12.242], [2.407, 8.85, 12.703]], "Ge": [[2.123, 11.979, 10.113], [5.46, 4.465, 9.837], [5.29, 7.708, 9.698], [0.505, 6.37, 4.176], [8.203, 2.287, 2.77], [0.212, 2.071, 8.392], [13.004, 9.568, 5.202], [9.938, 7.984, 4.408], [9.293, 11.496, 11.29], [0.335, 10.034, 7.649], [1.966, 6.691, 8.012], [8.61, 5.841, 7.293], [10.301, 4.058, 10.126], [6.134, 12.444, 3.56], [8.427, 1.652, 12.202], [1.323, 5.061, 6.222], [11.281, 0.461, 8.352], [4.984, 4.984, 7.389], [2.907, 5.354, 0.572], [6.974, 9.406, 3.954], [4.76, 7.796, 2.864], [2.846, 11.372, 2.385], [4.605, 3.107, 2.636], [0.156, 4.913, 10.945], [1.193, 2.389, 0.482], [11.907, 11.328, 9.014], [0.607, 0.287, 3.059], [5.303, 0.743, 10.05], [5.845, 10.341, 10.23]], "Se": [[1.186, 12.428, 0.978], [9.399, 3.474, 8.104], [9.363, 0.501, 10.209], [3.398, 5.558, 2.909], [7.318, 6.268, 9.53], [8.884, 6.325, 3.055], [2.063, 12.201, 4.483], [13.125, 11.777, 11.066], [3.31, 3.713, 6.203], [0.91, 8.359, 9.297], [11.45, 6.161, 10.25], [4.238, 7.425, 7.369], [6.809, 4.912, 5.896], [3.68, 3.112, 0.159], [5.669, 12.057, 8.619], [2.176, 11.558, 7.804], [4.656, 12.805, 1.743], [9.454, 1.021, 1.099], [5.835, 7.529, 0.664], [8.328, 8.796, 5.924], [12.572, 3.978, 7.117], [1.912, 8.288, 4.951], [2.928, 1.0, 10.526], [9.921, 10.057, 9.504], [6.841, 1.31, 4.519], [1.012, 2.601, 2.957], [3.643, 10.711, 11.637], [2.292, 5.141, 9.993], [9.82, 0.029, 6.522], [5.238, 10.86, 5.031], [8.693, 3.978, 11.906], [8.346, 11.574, 3.205], [12.311, 2.696, 10.72], [11.543, 12.908, 3.516], [6.327, 2.397, 8.776], [9.925, 3.238, 4.142], [6.815, 3.796, 1.628], [0.461, 5.042, 0.216], [9.32, 7.697, 12.682], [11.768, 7.322, 5.808]]}}, "run_times": ["a learned potential's quench at 0.5 K/ps in LAMMPS, 4 melts to a run, 4 runs (400 atoms): 4,749 to 5,277 s each on 4 vCPUs (Intel Xeon).", "a learned potential's quench of 6 small cells in LAMMPS (82 atoms): 256 s on 4 vCPUs (AMD EPYC).", "r²SCAN-D3 relaxation, 6 runs (77 to 83 atoms): 59 to 504 s each on 16 vCPUs (AMD EPYC, Intel Xeon).", "r²SCAN-D3 single point, 6 runs (77 to 83 atoms): 10 to 25 s each on 16 vCPUs (AMD EPYC, Intel Xeon).", "HSE06 single point, 6 runs (77 to 83 atoms): 29 to 58 s each on 16 vCPUs (AMD EPYC, Intel Xeon)."]}